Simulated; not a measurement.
{"formula": "TaPd8Au2", "space_group": "C2/m", "property": "Bader charges", "method": {"name": "r²SCAN, with Bader's analysis of the density", "program": "our DFT code", "known_error": "In our tests on over 100 crystals, our DFT code's and VASP's mean charges of an element differed by 0.01 e in the median, and by about 0.3 e at most, in perchlorates, where our DFT code's match a calculation with all the electrons."}, "notes": ["Sites are numbered by element in the order of the structure's list, and are given only where an element's atoms differ by 0.05 e or more.", "A Bader charge is not an oxidation state: in a salt it's usually smaller, and in an alloy it also counts how the atoms share the space.", "Our own script averages the atoms' charges, and gives any maximum of the density on a bond between two like atoms of a non-metal or metalloid to those atoms.", "Electrons between the atoms, as in an electride, count as an atom's unless the density has a maximum there.", "The values leave out spin–orbit coupling."], "values": {"mean_charges_e": {"Ta": 1.71, "Pd": -0.17, "Au": -0.17}, "charges_of_unlike_sites_e": {"Pd1": -0.13, "Pd2": -0.13, "Pd3": -0.21, "Pd4": -0.22}, "mean_basin_volumes_Å3": {"Ta": 12.5, "Pd": 15.4, "Au": 17.5}}, "structure": {"cell": {"a": 14.229, "b": 3.989, "c": 6.212, "beta": 104.83}, "sites": [["Ta", "2a", 0, 0, 0], ["Pd", "4i", 0.0876, 0, 0.4416], ["Pd", "4i", 0.1773, 0, 0.9101], ["Pd", "4i", 0.3689, 0, 0.8277], ["Pd", "4i", 0.4566, 0, 0.2689], ["Au", "4i", 0.275, 0, 0.3615]], "relaxed_in": "r²SCAN", "starting_structure": "a guess, made by putting other elements into another crystal's structure, and relaxing or resizing it with learned potentials"}, "ground_state": {"method": "r²SCAN", "program": "our DFT code", "energy_above_hull_meV_per_atom": 0, "magnetic_order": "none"}, "run_times": {"this_property": ["Our DFT code, r²SCAN single point with Bader charges (11 atoms, 600 k-points): 20 s on 16 vCPUs (AMD EPYC)."]}}